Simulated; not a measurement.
{"series": "Selective deposition: RuO₄ [ruthenium tetroxide] on a layer of SiMe₃(NMe₂) [(dimethylamino)trimethylsilane] on each surface", "what_changes": "the surface", "about": "These values are gathered from the members' own records, and the series may have further members that aren't given here. A pair of members is compared in the methods that have both. The methods disagree on it if two put it in opposite orders, each by more than any stated margin, and it's otherwise too close to tell if one is within that margin. Signs are counted likewise. A percentage is null where the mean size is within the margin. Agreement between methods doesn't show that they're right.", "quantities": [{"quantity": "the whole precursor's adsorption energy on the full layer, in eV", "methods_and_checks": ["Plane-wave PAW DFT on slabs in the DFT code. Learned potentials proposed the structures, r²SCAN+rVV10 converged them, and any other method is a single point on those. Energies have no zero-point terms. Each member has the fastest of its searched reactions, by transition-state theory at 250 °C and 10 Pa, so the sort can change along the series. A product can fall back until its by-product leaves, or until a further step uses it up, which is assumed to take a second. An H atom that splits off an arriving molecule on a metal is assumed not to return. The layer is one packing in a small periodic cell, on an ideal slab, and a missing molecule repeats in every cell. A real layer has a range of gaps, and boundaries and dirt, and can spread aside to make room. A co-reactant can also change it, as by hydrolysing a silane's remaining ligands. So these numbers don't say whether a real film grows. No barrier in a layer has been checked against a measurement. Forty cases on layers were searched again, from another seed and with twice the effort. In r²SCAN+rVV10, 76 bound states moved by 0.06 eV on average (5% of the binding), and three were lower by 0.2 to 0.9 eV. 126 reactions' tops moved by 0.15 eV (13% of their mean distance from the gas's level): 12 were lower by 0.2 to 1.3 eV, and 14 higher by 0.2 to 1.0. So the fastest rate at 250 °C moved over a hundredfold on 17 of 75 faces. Both searches share their potentials and their rules for sites, and can miss the same path. These are calculated steps on ideal slabs, and no forecast of whether or where a film grows, even where the methods agree. A rule that we built on such steps called 22 of 50 published cases of selective deposition rightly (44%), where always saying “no selectivity” gets 25."], "members": [{"member": "amorphous SiO₂ with 4.1 OH per nm²", "r²SCAN+rVV10": -0.45, "rev-vdW-DF2": -0.19, "optB88-vdW": -0.43, "HSE06-D3(BJ)": -0.4}, {"member": "bare Ru(0001)", "r²SCAN+rVV10": -2.79, "rev-vdW-DF2": -2.09, "optB88-vdW": -2.37}, {"member": "methylated amorphous SiO₂ (a model of SiOCH), with 2.8 Si–CH₃ and 1.4 OH per nm²", "r²SCAN+rVV10": -0.6, "rev-vdW-DF2": -0.47, "optB88-vdW": -0.7, "HSE06-D3(BJ)": -0.69, "ωB97M-V": -0.58}], "agreement": {"margin": 0.1, "all methods": {"on_each_member's_sign": {"agree": 3, "disagree": 0}, "on_each_pair's_order": {"agree": 3, "disagree": 0}}, "rev-vdW-DF2 against r²SCAN+rVV10": {"on_each_member's_sign": {"agree": 3, "disagree": 0}, "on_each_pair's_order": {"agree": 3, "disagree": 0}, "mean_difference": 0.363, "mean_absolute_difference_as_percent_of_the_mean_size": 28.4, "mean_absolute_difference_in_changes_between_members_as_percent_of_their_mean_size": 24.4}, "optB88-vdW against r²SCAN+rVV10": {"on_each_member's_sign": {"agree": 3, "disagree": 0}, "on_each_pair's_order": {"agree": 3, "disagree": 0}, "mean_difference": 0.113, "mean_absolute_difference_as_percent_of_the_mean_size": 14.1, "mean_absolute_difference_in_changes_between_members_as_percent_of_their_mean_size": 22.2}, "HSE06-D3(BJ) against r²SCAN+rVV10": {"on_each_member's_sign": {"agree": 2, "disagree": 0}, "on_each_pair's_order": {"agree": 1, "disagree": 0}, "mean_difference": -0.02, "mean_absolute_difference_as_percent_of_the_mean_size": 13.3, "mean_absolute_difference_in_changes_between_members_as_percent_of_their_mean_size": 93.3}}}, {"quantity": "the energy of the fastest reaction's top on the full layer, from the reactants, in eV", "methods_and_checks": ["Plane-wave PAW DFT on slabs in the DFT code. Learned potentials proposed the structures, r²SCAN+rVV10 converged them, and any other method is a single point on those. Energies have no zero-point terms. Each member has the fastest of its searched reactions, by transition-state theory at 250 °C and 10 Pa, so the sort can change along the series. A product can fall back until its by-product leaves, or until a further step uses it up, which is assumed to take a second. An H atom that splits off an arriving molecule on a metal is assumed not to return. The layer is one packing in a small periodic cell, on an ideal slab, and a missing molecule repeats in every cell. A real layer has a range of gaps, and boundaries and dirt, and can spread aside to make room. A co-reactant can also change it, as by hydrolysing a silane's remaining ligands. So these numbers don't say whether a real film grows. No barrier in a layer has been checked against a measurement. Forty cases on layers were searched again, from another seed and with twice the effort. In r²SCAN+rVV10, 76 bound states moved by 0.06 eV on average (5% of the binding), and three were lower by 0.2 to 0.9 eV. 126 reactions' tops moved by 0.15 eV (13% of their mean distance from the gas's level): 12 were lower by 0.2 to 1.3 eV, and 14 higher by 0.2 to 1.0. So the fastest rate at 250 °C moved over a hundredfold on 17 of 75 faces. Both searches share their potentials and their rules for sites, and can miss the same path. These are calculated steps on ideal slabs, and no forecast of whether or where a film grows, even where the methods agree. A rule that we built on such steps called 22 of 50 published cases of selective deposition rightly (44%), where always saying “no selectivity” gets 25."], "members": [{"member": "amorphous SiO₂ with 4.1 OH per nm²", "note": "[C₃H₈Si]H* + RuO₄ → [C₃H₈Si]ORuO₂(OH)*, where the inhibitor's group is in square brackets.", "r²SCAN+rVV10": 0.84, "rev-vdW-DF2": 0.87, "optB88-vdW": 0.79, "HSE06-D3(BJ)": 0.73}, {"member": "bare Ru(0001)", "note": "RuO₄ → RuO₃* + O*. Its top is a constrained structure, and no saddle. Somewhere on its path inhibitors have moved across the face, with no barrier calculated for that.", "r²SCAN+rVV10": -4.56, "rev-vdW-DF2": -3.7, "optB88-vdW": -3.96}, {"member": "methylated amorphous SiO₂ (a model of SiOCH), with 2.8 Si–CH₃ and 1.4 OH per nm²", "note": "[C₃H₈Si]H* + RuO₄ → [C₃H₈Si]ORuO₂(OH)*, where the inhibitor's group is in square brackets.", "r²SCAN+rVV10": 0.76, "rev-vdW-DF2": 0.82, "optB88-vdW": 0.72, "HSE06-D3(BJ)": 0.67, "ωB97M-V": 0.77}], "agreement": {"margin": 0.1, "all methods": {"on_each_member's_sign": {"agree": 3, "disagree": 0}, "on_each_pair's_order": {"agree": 2, "disagree": 0, "too_close_to_tell": 1}}, "rev-vdW-DF2 against r²SCAN+rVV10": {"on_each_member's_sign": {"agree": 3, "disagree": 0}, "on_each_pair's_order": {"agree": 2, "disagree": 0, "too_close_to_tell": 1}, "mean_difference": 0.317, "mean_absolute_difference_as_percent_of_the_mean_size": 15.4, "mean_absolute_difference_in_changes_between_members_as_percent_of_their_mean_size": 15.4}, "optB88-vdW against r²SCAN+rVV10": {"on_each_member's_sign": {"agree": 3, "disagree": 0}, "on_each_pair's_order": {"agree": 2, "disagree": 0, "too_close_to_tell": 1}, "mean_difference": 0.17, "mean_absolute_difference_as_percent_of_the_mean_size": 11.2, "mean_absolute_difference_in_changes_between_members_as_percent_of_their_mean_size": 12.0}, "HSE06-D3(BJ) against r²SCAN+rVV10": {"on_each_member's_sign": {"agree": 2, "disagree": 0}, "on_each_pair's_order": {"agree": 0, "disagree": 0, "too_close_to_tell": 1}, "mean_difference": -0.1, "mean_absolute_difference_as_percent_of_the_mean_size": 12.5, "mean_absolute_difference_in_changes_between_members_as_percent_of_their_mean_size": null}}}, {"quantity": "the whole precursor's adsorption energy on the layer with one molecule missing, in eV", "methods_and_checks": ["Plane-wave PAW DFT on slabs in the DFT code. Learned potentials proposed the structures, r²SCAN+rVV10 converged them, and any other method is a single point on those. Energies have no zero-point terms. Each member has the fastest of its searched reactions, by transition-state theory at 250 °C and 10 Pa, so the sort can change along the series. A product can fall back until its by-product leaves, or until a further step uses it up, which is assumed to take a second. An H atom that splits off an arriving molecule on a metal is assumed not to return. The layer is one packing in a small periodic cell, on an ideal slab, and a missing molecule repeats in every cell. A real layer has a range of gaps, and boundaries and dirt, and can spread aside to make room. A co-reactant can also change it, as by hydrolysing a silane's remaining ligands. So these numbers don't say whether a real film grows. No barrier in a layer has been checked against a measurement. Forty cases on layers were searched again, from another seed and with twice the effort. In r²SCAN+rVV10, 76 bound states moved by 0.06 eV on average (5% of the binding), and three were lower by 0.2 to 0.9 eV. 126 reactions' tops moved by 0.15 eV (13% of their mean distance from the gas's level): 12 were lower by 0.2 to 1.3 eV, and 14 higher by 0.2 to 1.0. So the fastest rate at 250 °C moved over a hundredfold on 17 of 75 faces. Both searches share their potentials and their rules for sites, and can miss the same path. These are calculated steps on ideal slabs, and no forecast of whether or where a film grows, even where the methods agree. A rule that we built on such steps called 22 of 50 published cases of selective deposition rightly (44%), where always saying “no selectivity” gets 25."], "members": [{"member": "amorphous SiO₂ with 4.1 OH per nm²", "r²SCAN+rVV10": -0.49, "rev-vdW-DF2": -0.37, "optB88-vdW": -0.57, "HSE06-D3(BJ)": -0.52}, {"member": "bare Ru(0001)", "rev-vdW-DF2": -3.7, "optB88-vdW": -3.95}]}]}